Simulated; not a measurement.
{"formula": "FrYS2", "space_group": "R-3m", "property": "orbital make-up of the electronic states", "method": {"name": "r²SCAN+rVV10, with Löwdin's projections of the states", "program": "our DFT code", "known_error": "In our tests on 61 crystals, our DFT code and VASP agreed within 0.05 eV on a centre and 1 point on a share nine times in ten, but another choice of orbitals often changes a share by 10 to 60% of itself, and typically moves a centre by 0.1 eV, or by 0.3 for an early metal's d and 0.7 for a metal's p."}, "notes": ["Our DFT code projects the states on free atoms' orbitals, made orthogonal by Löwdin's method, and our own script averages over energy, so counts and shares are approximate.", "A shell's centre is the mean energy of the middle 80% of its filled states, over all its element's atoms, and its marks are the means around their 10% and 90% points. Its count includes its share of the bonds, so a formally empty shell has one too.", "Energies are from the valence-band top, and states are counted down to −17 eV. A shell may have gaps between its marks, so its centre is a mean and needn't be a level. Weight in a distant band can pull a mark far out, and the centre too.", "The shares of the highest filled and the lowest empty state are means over any states that are degenerate with them. Those within 0.3 eV can differ, since a flatter band nearby can outweigh that state.", "The rest of the states lies in shells that aren't named, such as most elements' outer s, or in no orbital, as between the atoms. At the lowest empty state it is so large that the named shells are a poor description. Most metals' empty p shells aren't projected on, so their neighbours' counts and shares take in part of that weight.", "The d shell of Y is wide enough to take in part of the neighbours' states, so its weight in the filled states can be too high.", "The values leave out spin–orbit coupling.", "The remaining notes are on the crystal's structure and ground state.", "Nearly all the compounds of Fr from which the hull is built are copies of like elements' compounds, so a missing competing phase is likelier than usual.", "The gap in r²SCAN+rVV10 is typically 20 to 30% too narrow, by our tests."], "structure": {"cell": {"a": 4.078, "c": 24.515}, "sites": [["Fr", "3a", 0, 0, 0], ["Y", "3b", 0, 0, 0.5], ["S", "6c", 0, 0, 0.2263]], "relaxed_in": "r²SCAN+rVV10", "starting_structure": "a guess, made by putting other elements into another crystal's structure, with its cell estimated from like compounds, by learned potentials and a fit to DFT's volumes"}, "values": {"filled_shells": {"Y 4d": {"electrons_per_atom": 1.7, "centre_eV": null, "lower_mark_eV": null, "upper_mark_eV": -1.0}, "S 3p": {"electrons_per_atom": 5.0, "centre_eV": -1.35, "lower_mark_eV": -2.4, "upper_mark_eV": -0.4}}, "shares_within_0.3_eV_of_the_valence_band_top_percent": {"S 3p": 94, "Y 4d": 2, "the rest": 5}, "shares_within_0.3_eV_of_the_conduction_band_bottom_percent": {"Y 4d": 57, "S 3p": 5, "the rest": 38}, "shares_of_the_highest_filled_state_percent": {"S 3p": 93, "the rest": 7}, "shares_of_the_lowest_empty_state_percent": {"Y 4d": 57, "S 3p": 4, "the rest": 40}}, "ground_state": {"method": "r²SCAN+rVV10", "program": "our DFT code", "energy_above_hull_meV_per_atom": 0, "magnetic_order": "none"}, "notes_on_the_results": {"notes": ["Part of Y 4d lies far down, among the s bands, which pull its lower mark down to −11.1 eV, and can pull its centre too, which comes out at −2.73 eV, so neither is given as a value."]}, "run_times": {"this_property": ["Our DFT code, r²SCAN+rVV10 single point with density of states (4 atoms, 7×7×7 k-mesh, 16×16×16 k-mesh for the density of states): 10 s on 16 vCPUs (Intel Xeon)."]}}